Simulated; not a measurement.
{"film": "amorphous Ga–Zn oxide (Ga:Zn = 1:5)", "defect": "one added F", "series": "Added F atoms in amorphous Ga–Zn oxide (Ga:Zn = 1:5), from site to site", "method": "Plane-wave PAW DFT in our DFT code, at the one k-point (¼, ¼, ¼) and at the film's own fixed lattice. r²SCAN found the structures, with the middle of a smooth cutoff at 330 eV in the searches and then at 540 eV. HSE06, DD-PBE0 and HISS are single points at those structures, at 510 eV. DD-PBE0 has 1/ε∞ = 0.288 of exact exchange, by the film's calculated ε∞, and HISS is a double range-separated hybrid. An even number of electrons was relaxed without spin, and then tested for a lower magnetic state in r²SCAN, but not in the hybrids. \"HSE06, relaxed\" is no single point, but has each structure converged again in HSE06. At each charge DFT relaxed starting structures about the site. Where a first round of those gave a form of the wanted sort, with an even number of electrons, a learned potential proposed more. The lowest form of that sort was taken, which needn't be the lowest in the cell. Where hops were searched, it then settled, step by step, into any lower minimum that it reaches with its charge kept, either over less than 0.2 eV or, if that minimum is no hop away, by a way no higher than its lowest hop. The film wasn't annealed about it. Only the ion F⁻ was searched, between the film's atoms or in the place of an O that it pushes out. The first starts lay within about 3.5 Å of the chosen O, and were followed wherever they relaxed to. A hop moves the defect by over 1.5 Å, or changes which anions are bonded to each other. It keeps its charge all the way, and in r²SCAN has a barrier back of at least 0.15 eV. Ways on which the charge leaves for a band weren't aimed at, and don't count. A move of under 2.5 Å counts only if the ion both loses a metal and gains one. Changing places with an O was hardly searched. A hop may only cross the void that it's in, and leaving that can take several times as much, so the lowest doesn't show how mobile it is. A hop's barrier is r²SCAN's highest saddle over the start, with no zero-point energy or correction for images. Where it has several, those within 0.1 eV of that one were tested too, and some lower ones, as where its prefactor is large. Its rate adds the waiting time over any of them that lengthens the wait by a quarter or more in some method. An untested one may still be the slowest. A rate is along that one way, and counts no time in any minimum but the start. A hop's end may fall further. A single hop may be undone, so these aren't the activation energies of diffusion. Climbing-image nudged elastic bands (NEBs) ran towards the likeliest neighbouring minima. A saddle was sought at each hump, and any that converged was relaxed down both sides, until saddles, or NEBs with no hump, joined the two ends, or a few rounds had run. The lowest hops found are given, with each sort of end in turn. Rates are from harmonic transition-state theory with quantum modes and no thermal expansion, times Skodje and Truhlar's tunnelling factor for a parabolic barrier. A prefactor is one saddle's rate divided by exp(−barrier/kT), so it includes the zero-point energy, which the barrier leaves out. Every method's rate has r²SCAN's prefactor, in which any other mode within 15 cm⁻¹ of zero counts as 15. The modes are the whole cell's, at the lower cutoff. Structures and charges are r²SCAN's. A way that was still unjoined after a few rounds of NEBs was dropped, unless those put it under every joined hop, in which case more were run. In, Ga and Zn count as bonded to O, F or N within 2.65, 2.35 and 2.5 Å, and to Cl within 0.35 more. Two anions are bonded within 2.1 Å, or 2.3 with Cl. A metal's count of O leaves out an added O₂. Its bond to O is broken or made if it passes that length by 0.15 Å on both sides.", "film's_making": "The film is modelled by 7 cubic, periodic and stoichiometric cells of 150 atoms, with no surface and no hydrogen of their own. A learned potential cooled each from a melt, at 30 K/ps from 1,900 to 700 K, at no pressure. Most compositions were cooled more slowly, but those like this one then tend to crystallise. 1 more of this film's cells was dropped for beginning to crystallise. r²SCAN relaxed the cells to zero pressure, though a cube keeps a shear stress of about 1 GPa, and aged them: it put a vacancy (neutral, and +2) or a proton at each O, or a hydride beside each metal atom, relaxed, undid that and relaxed again, and kept any form that was over 0.04 eV lower with no O–O or metal–metal bond. A wider search can still find lower ones. A sputtered or ALD film isn't made so, and its structure may differ.", "known_errors": "At 14 sites of seven such defects in two compositions, r²SCAN's search was repeated with about twice the starts and paths. Two, of F and Cl in an O's place, found lower starts and hadn't ended. Of the others' 14 lowest barriers, eight stayed within 0.05 eV, and six fell, by 3 to 23%, so a lower hop is often missed. Converged again in cells four times as large, in r²SCAN at the lower cutoff, 13 barriers moved by 0.06 eV (root mean square; 4% of their mean), and one of them by about 20%. Another, which moves 26 atoms, didn't converge there. At the same structures, 94 r²SCAN barriers, none of them O₂'s, differed in VASP by 0.05 eV (root mean square; 4% of their mean), and the oxide ion's by 9%. Against the RPA at the same structures, 131 barriers of F, Cl, N₂ and the oxide ion differed by 8% in r²SCAN, 4% in HSE06, 5% in DD-PBE0 and 14% in HISS (root mean squares, over their mean of 1.3 eV). These defects' prefactors weren't tested, and nor was the harmonic approximation.", "lab_check": "We know of no measured barrier or rate that is surely this defect's, so these values are unchecked.", "cell": {"atoms": "Ga12 Zn60 O78", "side_Å": 12.34, "film's_density_g/cm³": 5.27}, "site": "cell 5, site 117, an O that was chosen at random, apart from its cell's others", "charges": [{"charge": "−1", "start": {"it_is": "a fluoride ion", "its_anions": [{"atom": "F", "its_metals_(and_how_many_O_each_has)": "Zn at 2.01 Å (4 O), Zn at 2.09 Å (4 O), Zn at 2.14 Å (3 O)", "Bader_charge_e": -0.79}]}, "search": "21 relaxations at neighbouring places, 20 NEBs and 17 saddles, some of which may be the same", "hops": [{"hop": "F moves to another place", "its_move_Å": 2.86, "its_metals": {"kept": "Zn", "lost": "Zn2", "gained": "Zn2"}, "saddles_on_the_way": 1, "film's_change": {"furthest_move": "F by 2.86 Å", "move_over_0.5_Å": "1 F, 1 O and 4 Zn", "bonds_broken": "2 Zn–O", "bonds_made": "2 Zn–O"}, "saddle": {"its_unstable_mode_moves_most": "F", "its_anions": [{"atom": "F", "its_metals_(and_how_many_O_each_has)": "Zn at 1.94 Å (4 O)", "Bader_charge_e": -0.81}], "atoms_within_3.5_Å_of_the_moving_F_xyz": "F 0.00 0.00 0.00; Zn -1.87 -0.11 0.52; Zn 0.29 -2.35 -1.07; O 1.99 -1.42 -0.96; O -1.22 -1.35 2.00; O 0.27 0.86 -2.72; Zn -0.40 2.28 1.73; O -2.49 0.34 -1.47; Zn 1.90 -0.01 -2.29; Ga 2.43 -1.53 0.88; Zn -1.19 -0.50 -2.76; O -2.21 1.53 1.66; Zn 0.43 2.65 -1.76; O 1.55 2.74 1.28; Zn -0.01 -0.71 3.37", "imaginary_wavenumber_cm⁻¹": 136}, "end": {"it_is": "a fluoride ion", "its_anions": [{"atom": "F", "its_metals_(and_how_many_O_each_has)": "Zn at 2.00 Å (4 O), Zn at 2.01 Å (3 O), Zn at 2.06 Å (4 O)", "Bader_charge_e": -0.8}]}, "end_over_the_start_eV": {"r²SCAN": 0.39, "HSE06": 0.43, "DD-PBE0": 0.43, "HISS": 0.42}, "barrier_eV": {"r²SCAN": 0.63, "HSE06": 0.62, "DD-PBE0": 0.62, "HISS": 0.57, "HSE06, relaxed": 0.62}, "barrier's_range_across_methods": {"eV": 0.06, "percent_of_their_mean": 10}, "zero-point_change_eV": 0.03, "rates": {"100 °C": {"prefactor_THz": 2.2, "log10_of_the_rate_per_second": {"r²SCAN": 3.8, "HSE06": 4.0, "DD-PBE0": 4.0, "HISS": 4.7, "HSE06, relaxed": 4.0}, "range_in_decades": 0.8}, "250 °C": {"prefactor_THz": 2.6, "log10_of_the_rate_per_second": {"r²SCAN": 6.4, "HSE06": 6.5, "DD-PBE0": 6.5, "HISS": 6.9, "HSE06, relaxed": 6.5}, "range_in_decades": 0.6}, "400 °C": {"prefactor_THz": 2.8, "log10_of_the_rate_per_second": {"r²SCAN": 7.7, "HSE06": 7.8, "DD-PBE0": 7.8, "HISS": 8.2, "HSE06, relaxed": 7.8}, "range_in_decades": 0.5}}, "notes": ["At the end, relaxing in HSE06 led to another structure, with a move of 0.6 Å, so that has no value."]}, {"hop": "F moves to another place", "its_move_Å": 3.26, "its_metals": {"kept": "none", "lost": "Zn3", "gained": "GaZn"}, "saddles_on_the_way": 3, "film's_change": {"furthest_move": "F by 3.26 Å", "move_over_0.5_Å": "1 F, 1 Zn and 1 O"}, "saddle": {"its_unstable_mode_moves_most": "F", "its_anions": [{"atom": "F", "its_metals_(and_how_many_O_each_has)": "Ga at 1.96 Å (4 O), Zn at 2.22 Å (3 O)", "Bader_charge_e": -0.81}], "atoms_within_3.5_Å_of_the_moving_F_xyz": "F 0.00 0.00 0.00; Ga 0.55 -1.77 0.65; Zn 0.12 -0.39 -2.18; O 0.11 -2.10 -1.24; Zn 0.35 0.93 2.35; O 1.00 -0.83 2.25; O -0.20 2.40 1.18; Ga 1.12 2.78 -0.09; O 0.50 2.40 -1.74; O -1.53 0.39 -2.77; Zn -1.35 2.34 -1.98; Zn -2.16 1.94 1.67; O 2.77 1.99 0.08; O 2.19 -2.63 0.22", "imaginary_wavenumber_cm⁻¹": 61}, "end": {"it_is": "a fluoride ion", "its_anions": [{"atom": "F", "its_metals_(and_how_many_O_each_has)": "Zn at 2.06 Å (3 O), Ga at 2.09 Å (4 O)", "Bader_charge_e": -0.82}]}, "end_over_the_start_eV": {"r²SCAN": 0.54, "HSE06": 0.6, "DD-PBE0": 0.65, "HISS": 0.76, "HSE06, relaxed": 0.61}, "barrier_eV": {"r²SCAN": 0.81, "HSE06": 0.85, "DD-PBE0": 0.86, "HISS": 0.89, "HSE06, relaxed": 0.85}, "barrier's_range_across_methods": {"eV": 0.08, "percent_of_their_mean": 9}, "zero-point_change_eV": 0.01, "rates": {"100 °C": {"prefactor_THz": 13.0, "log10_of_the_rate_per_second": {"r²SCAN": 2.1, "HSE06": 1.7, "DD-PBE0": 1.4, "HISS": 1.1, "HSE06, relaxed": 1.7}, "range_in_decades": 1.0}, "250 °C": {"prefactor_THz": 14.0, "log10_of_the_rate_per_second": {"r²SCAN": 5.3, "HSE06": 5.0, "DD-PBE0": 4.8, "HISS": 4.6, "HSE06, relaxed": 5.0}, "range_in_decades": 0.7}, "400 °C": {"prefactor_THz": 14.0, "log10_of_the_rate_per_second": {"r²SCAN": 7.1, "HSE06": 6.8, "DD-PBE0": 6.7, "HISS": 6.5, "HSE06, relaxed": 6.8}, "range_in_decades": 0.6}}}], "barriers_of_the_other_hops_that_were_found,_in_r²SCAN_at_the_lower_cutoff_eV": [1.4, 1.86]}], "note_on_the_runs": "A run of rough relaxations has up to four, with the time of all and the steps of the longest.", "run_times": ["rough r²SCAN relaxations of a search, in our DFT code, 6 runs (151 atoms): 110 to 570 s each on 4 vCPUs (AMD EPYC, AMD EPYC 9755, Intel Xeon).", "rough r²SCAN bands, with their saddles and descents, in our DFT code, 20 runs (151 atoms): 148 to 5,865 s each on 4 vCPUs (AMD EPYC, AMD EPYC 9755, Intel Xeon).", "r²SCAN saddle search and single point, in our DFT code, 2 runs (151 atoms): 267 to 284 s each on 8 vCPUs (AMD EPYC).", "single points in HSE06, DD-PBE0, HISS, with the search for lower states, in our DFT code, 4 runs (151 atoms): 35 to 36 s each on one H100.", "HSE06 saddle search and single point, in our DFT code, 2 runs (151 atoms): 23 s each on one H100.", "r²SCAN relaxation and single point, in our DFT code, 2 runs (151 atoms): 211 to 233 s each on 8 vCPUs (AMD EPYC).", "HSE06 relaxation and single point, in our DFT code, 2 runs (151 atoms): 19 to 22 s each on one H100.", "the whole cell's rough r²SCAN force constants, by finite differences, in our DFT code, 3 runs (151 atoms): 9,619 to 9,713 s each on 4 vCPUs (AMD EPYC).", "the whole cell's rough r²SCAN force constants, by finite differences, in our DFT code, 2 runs (151 atoms): 158 to 167 s each on one H100.", "single points in r²SCAN, HSE06, DD-PBE0, HISS, with the search for lower states, in our DFT code, 3 runs (151 atoms): 41 to 57 s each on one H100."]}